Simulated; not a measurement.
{"formula": "Y3(BO3)S3", "space_group": "P-1", "property": "elastic stiffness", "method": {"name": "r²SCAN, from the stresses under strains of about 1% with the atoms relaxed, at 0 K", "program": "dft", "known_error": "In our tests of r²SCAN on semiconductors and insulators without moments, the bulk modulus was typically 6% from the measured one (167 crystals), and the shear modulus 4%, mostly too high (57)."}, "notes": ["The constants are the independent ones, in Voigt's notation, with x along a and y in the plane of a and b.", "The first three moduli are a polycrystal's, as Hill's means of Reuss's and Voigt's bounds, and they give the sound speeds and the Debye temperature. The hydrostatic bulk modulus is a single crystal's, in the limit of zero pressure. The minimum conductivity is Cahill's estimate of what vibrations alone would carry in the same solid fully disordered, at high temperature, and isn't the crystal's.", "An elastically stable crystal can still have unstable vibrations.", "The remaining notes are on the crystal's structure and ground state.", "The gap in r²SCAN is typically 20 to 30% too narrow, by our tests."], "structure": {"cell": {"a": 3.924, "b": 7.533, "c": 11.094, "alpha": 91.28, "beta": 91.25, "gamma": 90.41}, "sites": [["Y", "2i", 0.2307, 0.1287, 0.1784], ["Y", "2i", 0.2269, 0.7364, 0.5064], ["Y", "2i", 0.2633, 0.64, 0.1483], ["B", "2i", 0.3912, 0.0616, 0.6466], ["O", "2i", 0.2655, 0.1333, 0.5424], ["O", "2i", 0.277, 0.9006, 0.6865], ["O", "2i", 0.3182, 0.8625, 0.3021], ["S", "2i", 0.2376, 0.1257, 0.9178], ["S", "2i", 0.2511, 0.4425, 0.3601], ["S", "2i", 0.2528, 0.6164, 0.8954]], "relaxed_in": "r²SCAN", "starting_structure": "a guess, made by putting other elements into another crystal's structure, and relaxing or resizing it with learned potentials"}, "values": {"bulk_modulus_GPa": 102, "shear_modulus_GPa": 50.3, "young_modulus_GPa": 130, "poisson_ratio": 0.29, "elastically_stable": true, "elastic_constants_GPa": {"C11": 166, "C12": 62.7, "C13": 74.8, "C22": 178, "C23": 70.4, "C33": 166, "C44": 48.5, "C55": 58.1, "C66": 48.1, "C14": -2.8, "C15": 9.4, "C16": 2.1, "C24": -15.0, "C25": 8.1, "C26": 4.2, "C34": -1.8, "C35": 7.0, "C36": -3.9, "C45": 3.6, "C46": 1.5, "C56": -1.7}, "density_g_per_cm3": 4.27, "hydrostatic_bulk_modulus_GPa": 101, "bulk_modulus_bounds_GPa": [101, 103], "shear_modulus_bounds_GPa": [49.6, 51.0], "universal_anisotropy_index": 0.17, "bulk_over_shear_modulus": 2.02, "young_moduli_along_x_y_z_GPa": [125, 136, 119], "linear_compressibilities_along_x_y_z_per_TPa": [3.47, 3.37, 3.11], "longitudinal_sound_speed_km_per_s": 6.28, "transverse_sound_speed_km_per_s": 3.43, "mean_sound_speed_km_per_s": 3.83, "debye_temperature_K": 449, "minimum_lattice_thermal_conductivity_W_per_m_K": 1.1}, "ground_state": {"method": "r²SCAN", "program": "dft", "energy_above_hull_meV_per_atom": 15, "magnetic_order": "none"}, "run_times": {"this_property": ["r²SCAN relaxation in a fixed cell for the elastic constants, 13 runs (20 atoms, 60 k-points): from 15 s (3 steps) to 29 s (5 steps) on 16 vCPUs, summing to 5.2 min."]}}